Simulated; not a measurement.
{"material": "P3₁21 Te(10-10) on I4/mcm SrS₂(112)", "family": "junctions of semiconductors and insulators", "design": {"substrate": "SrS2", "film": "Te", "fit": 1}, "method": "One abrupt interface between two stoichiometric slabs in vacuum, at 0 K, with the film strained to the substrate. Indices are on the axes of each space group's standard setting. Each crystal was relaxed beforehand in r²SCAN+rVV10 in VASP. The learned potential PET-MAD ranked its faces and endings, and with D3 chose the arrangement, and but for magnetic metals and some other magnets set the film's thinning and inner displacements and each slab's far face, which DFT holds as they are. r²SCAN+rVV10 in our DFT code (PAW, 480 eV, dipole correction) relaxed up to 6 Å on each side of the interface, and the same atoms of each slab alone, for up to three pairs of endings. The values are those of the pair with the highest work of separation less the cost of its two cuts, which is the potential's less what the bare slabs gain in DFT. Band edges are those of the unstrained bulk crystals in HSE06, plus any spin–orbit shift from r²SCAN in VASP, lined up by the atoms' potentials in each slab's middle, and followed to the interface along any field there.", "check_against_measurements": {"summary": "The valence offsets were compared with published measurements on 103 pairs, whatever face was measured, and the conduction offsets on 40, many of them derived from measured gaps. They were 0.91 and 0.93 eV off (root mean square). Half of the valence offsets were within 0.38 eV, but 19 missed by over 1 eV, and the worst by 3.9 eV. Sorted afterwards, those with a face that is said to be made neutral by a partly filled plane, or with a warning of a field, did no better than predicting no change, and those with a gap of over 6 eV were about 1.2 eV off. The work and the dipole are unchecked. About a fifth of the library was added after this comparison: most of its magnets, ordered alloys and semimetals, every crystal of over 24 atoms, and those with Pr, Nd or a noble gas.", "properties": {"valence offset": {"bar": "missed, with a mean error in a change of 0.92 eV, against a bar of 0.35 and 1.76 for predicting no change", "least_change_taken_as_resolved": "0.95 eV"}, "conduction offset": {"bar": "missed, with a mean error in a change of 0.70 eV, against a bar of 0.35 and 1.42 for predicting no change", "least_change_taken_as_resolved": "0.95 eV"}}}, "known_limit": "Our DFT code often warns that a k-mesh, which is shifted off Γ, lacks the crystal's symmetry. For 107 bulk crystals with that warning, the HSE06 gaps were within 0.1 eV of VASP's. Its effect on the slabs is untested.", "warnings": ["Nothing tests how far the two crystals would react in time, or whether this interface could be grown. Other faces, endings or oxygen contents can give very different values."], "substrate": {"formula": "SrS2", "space_group": "I4/mcm", "lattice_lengths_A": [6.103, 6.103, 7.635], "face": "(112)", "cells_in_the_ending": 1, "outer_planes_before_relaxing": "S, Sr₂S₂ at 0.7 Å, S at 1.4 Å, S at 2.9 Å", "on_the_relaxed_bare_face": "each element's outermost atom lies at a depth of 0.0 Å for S and 0.8 Å for Sr", "hse06_gap_eV": 2.38, "r2scan_rvv10_gap_without_spin_orbit_coupling_eV": 1.68, "spin_orbit_coupling_included": true, "bare_ionisation_energy_eV": 4.36, "bare_electron_affinity_eV": 1.98}, "film": {"formula": "Te", "space_group": "P3_121", "lattice_lengths_A": [4.467, 4.467, 5.95], "face": "(10-10)", "cells_in_the_ending": 1, "outer_planes_before_relaxing": "Te, Te at 1.0 Å, Te at 2.1 Å", "note": "The lattice lengths are the unstrained crystal's, and the bare levels the strained film's.", "hse06_gap_eV": 0.41, "r2scan_rvv10_gap_without_spin_orbit_coupling_eV": 0.34, "spin_orbit_coupling_included": true, "bare_ionisation_energy_eV": 4.62, "bare_electron_affinity_eV": 4.21}, "fit": "2 cells of Te(10-10) on 1 of SrS₂(112), with [0001] along [11-1], in 49.7 Å² and 78 atoms; the film is strained by −3.2% and −3.4% in the plane and +4.8% along its normal", "values": {"valence_offset_eV": 0.17, "conduction_offset_eV": -1.8, "work_of_separation_J_per_m2": 0.54, "shortest_distance_across_A": 3.0, "interface_dipole_eV": 0.43, "alignment": "straddling (type I), with the lower conduction edge in Te and the higher valence edge in Te"}, "standard_errors": {}, "definitions": {"valence_offset_eV": "The film's valence edge less the substrate's.", "conduction_offset_eV": "The film's conduction edge less the substrate's.", "work_of_separation_J_per_m2": "The energy to part the interface into two relaxed slabs, with the film still strained.", "shortest_distance_across_A": "The shortest distance between an atom of the substrate and one of the film.", "interface_dipole_eV": "How far joining raises the film's levels against the substrate's, from where a common vacuum level puts them."}, "search": ["the learned potential PET-MAD, with D3's dispersion, relaxed 32 placings, and has a work of separation of 0.56 J/m² for this one", "SrS₂ ends, before relaxing and in one cell of its face, in S, Sr₂S₂ at 0.7 Å, S at 1.4 Å, S at 2.9 Å", "Te ends, before relaxing and in one cell of its face, in Te, Te at 1.0 Å, Te at 2.1 Å", "Te is chiral, and the search may have laid it in either hand"], "other_endings": [], "bonding": "shortest distance across 3.00 Å (Te–S, the film's atom first); contacts within 1.17 times their covalent radii and 0.7 Å of both atoms' shortest: Te–Sr 4.0 per nm² at 3.56–3.62 Å", "structure": {"cell_A": [[5.762, 0.0, 0.0], [0.0, 8.631, 0.0], [0.0, 0.0, 57.6]], "symbols": "S Sr Sr S S S S Sr Sr S S S S Sr Sr S S S S Sr Sr S S S S Sr Sr S S S S Sr Sr S S S S Sr Sr S S S Te Te Te Te Te Te Te Te Te Te Te Te Te Te Te Te Te Te Te Te Te Te Te Te Te Te Te Te Te Te Te Te Te Te Te Te", "substrate_atoms": 42, "positions_from_the_learned_potential_A": [[4.64, 6.47, 7.16], [0.78, 8.6, 7.97], [0.79, 4.35, 7.97], [3.7, 1.1, 7.88], [3.71, 3.22, 7.88], [3.04, 6.48, 8.52], [1.26, 2.16, 10.05], [3.38, 4.31, 10.74], [3.39, 0.01, 10.74], [0.51, 5.42, 10.76], [0.52, 7.53, 10.76], [5.45, 2.16, 11.47], [3.81, 6.47, 12.91], [0.14, 0.0, 13.61], [0.14, 4.32, 13.61], [3.02, 1.11, 13.61], [3.02, 3.21, 13.61], [2.23, 6.47, 14.31], [0.58, 2.16, 15.77], [2.67, 4.32, 16.47], [2.67, 0.0, 16.47], [5.55, 5.42, 16.47], [5.55, 7.52, 16.47], [4.76, 2.16, 17.17], [3.11, 6.47, 18.63], [5.2, 8.63, 19.33], [5.2, 4.32, 19.33], [2.32, 1.11, 19.33], [2.32, 3.21, 19.33], [1.53, 6.47, 20.02], [5.63, 2.15, 21.49], [1.97, 4.3, 22.19], [1.97, 0.02, 22.19], [4.86, 5.41, 22.19], [4.86, 7.52, 22.19], [4.08, 2.15, 22.92], [2.4, 6.48, 24.25], [4.53, 8.6, 25.09], [4.53, 4.32, 25.1], [1.57, 1.11, 24.99], [1.57, 3.22, 24.98], [0.83, 6.47, 25.63], [4.59, 4.26, 50.44], [0.81, 2.51, 49.46], [2.75, 4.3, 48.33], [4.88, 2.16, 46.27], [1.1, 4.71, 45.21], [3.02, 2.19, 44.15], [4.94, 4.35, 42.22], [1.1, 2.55, 41.16], [3.02, 4.35, 40.1], [4.94, 2.19, 38.16], [1.1, 4.71, 37.11], [3.02, 2.19, 36.04], [4.94, 4.35, 34.11], [1.1, 2.55, 33.05], [3.08, 4.28, 31.97], [5.24, 2.01, 29.92], [1.24, 4.36, 28.82], [3.41, 1.96, 27.79], [4.59, 8.57, 50.44], [0.81, 6.83, 49.46], [2.75, 8.61, 48.33], [4.88, 6.48, 46.27], [1.1, 0.4, 45.21], [3.02, 6.51, 44.15], [4.94, 0.03, 42.22], [1.1, 6.87, 41.16], [3.02, 0.04, 40.1], [4.94, 6.5, 38.16], [1.1, 0.4, 37.11], [3.02, 6.51, 36.04], [4.94, 0.03, 34.11], [1.1, 6.87, 33.05], [3.08, 8.6, 31.97], [5.19, 6.32, 29.8], [1.31, 0.09, 28.83], [3.25, 6.31, 27.74]], "relaxed_positions_A": [[4.64, 6.47, 7.16], [0.78, 8.6, 7.97], [0.79, 4.35, 7.97], [3.7, 1.1, 7.88], [3.71, 3.22, 7.88], [3.04, 6.48, 8.52], [1.26, 2.16, 10.05], [3.38, 4.31, 10.74], [3.39, 0.01, 10.74], [0.51, 5.42, 10.76], [0.52, 7.53, 10.76], [5.45, 2.16, 11.47], [3.81, 6.47, 12.91], [0.14, 0.0, 13.61], [0.14, 4.32, 13.61], [3.02, 1.11, 13.61], [3.02, 3.21, 13.61], [2.23, 6.47, 14.31], [0.58, 2.16, 15.77], [2.67, 4.32, 16.47], [2.67, 0.0, 16.47], [5.55, 5.42, 16.47], [5.55, 7.52, 16.47], [4.76, 2.16, 17.17], [3.11, 6.47, 18.63], [5.2, 8.63, 19.33], [5.2, 4.32, 19.33], [2.32, 1.11, 19.33], [2.32, 3.21, 19.33], [1.53, 6.47, 20.02], [5.64, 2.16, 21.5], [1.99, 4.31, 22.18], [1.98, 0.04, 22.18], [4.87, 5.42, 22.2], [4.86, 7.54, 22.2], [4.09, 2.16, 22.93], [2.41, 6.51, 24.25], [4.57, 8.63, 25.04], [4.55, 4.34, 25.04], [1.6, 1.15, 25.02], [1.59, 3.27, 24.99], [0.88, 6.48, 25.69], [4.63, 4.14, 50.34], [0.85, 2.39, 49.36], [2.79, 4.18, 48.22], [4.92, 2.04, 46.16], [1.14, 4.59, 45.1], [3.07, 2.08, 44.04], [4.98, 4.23, 42.11], [1.14, 2.44, 41.05], [3.07, 4.23, 39.99], [4.98, 2.07, 38.05], [1.14, 4.59, 37.0], [3.07, 2.08, 35.94], [4.98, 4.23, 34.0], [1.14, 2.44, 32.94], [3.11, 4.21, 31.87], [5.14, 1.96, 29.93], [1.17, 4.36, 28.88], [3.29, 1.84, 27.82], [4.63, 8.45, 50.34], [0.85, 6.71, 49.36], [2.79, 8.5, 48.22], [4.92, 6.36, 46.16], [1.14, 0.28, 45.1], [3.07, 6.39, 44.04], [4.98, -0.09, 42.11], [1.14, 6.75, 41.05], [3.07, -0.08, 39.99], [4.98, 6.39, 38.05], [1.14, 0.28, 37.0], [3.07, 6.39, 35.94], [4.98, -0.09, 34.0], [1.14, 6.75, 32.94], [3.11, 8.51, 31.87], [5.06, 6.27, 29.79], [1.23, 0.05, 28.9], [3.07, 6.25, 27.73]], "largest_force_eV_per_A": 0.057}, "run_times": ["structure search with the learned potential PET-MAD and D3 (78 atoms): 164 s on 16 vCPUs (AMD EPYC).", "r²SCAN+rVV10 potentials and edges of a bulk crystal in our DFT code, 2 runs (3 to 6 atoms): 4 to 5 s each on 16 vCPUs (AMD EPYC).", "HSE06 band edges of a bulk crystal in our DFT code, 2 runs (3 to 6 atoms): 7 to 10 s each on 16 vCPUs (AMD EPYC).", "r²SCAN+rVV10 relaxation of a slab in our DFT code, 3 runs (36 to 78 atoms): 33 to 352 s each on 16 vCPUs (AMD EPYC, Intel Xeon).", "r²SCAN+rVV10 single point of a slab in our DFT code, 3 runs (36 to 78 atoms): 37 to 149 s each on 16 vCPUs (Intel Xeon)."]}